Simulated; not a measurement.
{"material": "I4/mmm OsAl₂(101) on Fm-3m HfO₂(111)", "family": "junctions of semiconductors and insulators", "design": {"substrate": "HfO2 Fm-3m", "film": "OsAl2", "fit": 1}, "method": "One abrupt interface between two stoichiometric slabs in vacuum, at 0 K, with the film strained to the substrate. Indices are on the axes of each space group's standard setting. Each crystal was relaxed beforehand in r²SCAN+rVV10 in VASP. The learned potential PET-MAD ranked its faces and endings, and with D3 chose the arrangement, and but for magnetic metals and some other magnets set the film's thinning and inner displacements and each slab's far face, which DFT holds as they are. r²SCAN+rVV10 in our DFT code (PAW, 480 eV, dipole correction) relaxed up to 6 Å on each side of the interface, and the same atoms of each slab alone, for up to three pairs of endings. The values are those of the pair with the highest work of separation less the cost of its two cuts, which is the potential's less what the bare slabs gain in DFT. Band edges are those of the unstrained bulk crystals in HSE06, plus any spin–orbit shift from r²SCAN in VASP, lined up by the atoms' potentials in each slab's middle, and followed to the interface along any field there.", "check_against_measurements": {"summary": "The valence offsets were compared with published measurements on 103 pairs, whatever face was measured, and the conduction offsets on 40, many of them derived from measured gaps. They were 0.91 and 0.93 eV off (root mean square). Half of the valence offsets were within 0.38 eV, but 19 missed by over 1 eV, and the worst by 3.9 eV. Sorted afterwards, those with a face that is said to be made neutral by a partly filled plane, or with a warning of a field, did no better than predicting no change, and those with a gap of over 6 eV were about 1.2 eV off. The work and the dipole are unchecked. About a fifth of the library was added after this comparison: most of its magnets, ordered alloys and semimetals, every crystal of over 24 atoms, and those with Pr, Nd or a noble gas.", "properties": {"valence offset": {"bar": "missed, with a mean error in a change of 0.92 eV, against a bar of 0.35 and 1.76 for predicting no change", "least_change_taken_as_resolved": "0.95 eV"}, "conduction offset": {"bar": "missed, with a mean error in a change of 0.70 eV, against a bar of 0.35 and 1.42 for predicting no change", "least_change_taken_as_resolved": "0.95 eV"}}}, "known_limit": "Our DFT code often warns that a k-mesh, which is shifted off Γ, lacks the crystal's symmetry. For 107 bulk crystals with that warning, the HSE06 gaps were within 0.1 eV of VASP's. Its effect on the slabs is untested.", "warnings": ["Nothing tests how far the two crystals would react in time, or whether this interface could be grown. Other faces, endings or oxygen contents can give very different values."], "caution": "Some of these results are doubtful; see the notes after them.", "substrate": {"formula": "HfO2", "space_group": "Fm-3m", "lattice_lengths_A": [5.038, 5.038, 5.038], "face": "(111)", "cells_in_the_ending": 1, "outer_planes_before_relaxing": "O, Hf at 0.7 Å, O at 1.5 Å, O at 2.9 Å", "on_the_relaxed_bare_face": "each element's outermost atom lies at a depth of 0.0 Å for O and 0.8 Å for Hf", "hse06_gap_eV": 5.43, "r2scan_rvv10_gap_without_spin_orbit_coupling_eV": 4.29, "spin_orbit_coupling_included": true, "bare_ionisation_energy_eV": 7.87, "bare_electron_affinity_eV": 2.44}, "film": {"formula": "OsAl2", "space_group": "I4/mmm", "lattice_lengths_A": [3.149, 3.149, 8.285], "face": "(101)", "cells_in_the_ending": 1, "outer_planes_before_relaxing": "Al, Os at 1.0 Å, Al at 2.0 Å, Al at 2.9 Å", "on_the_relaxed_bare_face": "each element's outermost atom lies at a depth of 0.0 Å for Al and 1.0 Å for Os", "note": "The lattice lengths are the unstrained crystal's, and the bare levels the strained film's.", "hse06_gap_eV": 1.03, "r2scan_rvv10_gap_without_spin_orbit_coupling_eV": 0.5, "spin_orbit_coupling_included": true, "bare_ionisation_energy_eV": 4.54, "bare_electron_affinity_eV": 3.5}, "fit": "4 cells of OsAl₂(101) on 5 of HfO₂(111), with [010] along [1-21], in 55.0 Å² and 201 atoms; the film is strained by +0.5% and −2.0% in the plane and +0.7% along its normal", "values": {"valence_offset_eV": 4.73, "conduction_offset_eV": 0.34, "work_of_separation_J_per_m2": 1.45, "shortest_distance_across_A": 1.8, "interface_dipole_eV": 1.4, "alignment": "staggered (type II), with the lower conduction edge in HfO₂ and the higher valence edge in OsAl₂"}, "standard_errors": {"valence_offset_eV": 0.2, "conduction_offset_eV": 0.2, "interface_dipole_eV": 0.2}, "definitions": {"valence_offset_eV": "The film's valence edge less the substrate's.", "conduction_offset_eV": "The film's conduction edge less the substrate's.", "work_of_separation_J_per_m2": "The energy to part the interface into two relaxed slabs, with the film still strained.", "shortest_distance_across_A": "The shortest distance between an atom of the substrate and one of the film.", "interface_dipole_eV": "How far joining raises the film's levels against the substrate's, from where a common vacuum level puts them.", "standard_errors": "Rough allowances for tied endings, a field in a slab, charge in r²SCAN's bands or a semimetal's gap on the k-mesh. They aren't statistical, and leave out the method's own error."}, "search": ["the learned potential PET-MAD, with D3's dispersion, relaxed 32 placings, and has a work of separation of 1.76 J/m² for this one", "HfO₂ ends, before relaxing and in one cell of its face, in O, Hf at 0.7 Å, O at 1.5 Å, O at 2.9 Å", "OsAl₂ ends, before relaxing and in one cell of its face, in Al, Os at 1.0 Å, Al at 2.0 Å, Al at 2.9 Å"], "other_endings": [], "bonding": "shortest distance across 1.80 Å (Al–O, the film's atom first); contacts within 1.17 times their covalent radii and 0.7 Å of both atoms' shortest: Al–O 7.3 per nm² at 1.80–1.87 Å, Os–Hf 1.8 per nm² at 2.68 Å", "structure": {"cell_A": [[0.0, 6.17, 0.0], [-8.906, -3.085, 0.0], [0.0, 0.0, 57.6]], "symbols": "O Hf O O Hf O O Hf O O Hf O O Hf O O Hf O O Hf O O Hf O O Hf O O Hf O O Hf O O Hf O O Hf O O Hf O O Hf O O Hf O O Hf O O Hf O O Hf O O Hf O O Hf O O Hf O O Hf O O Hf O O Hf O O Hf O O Hf O O Hf O O Hf O O Hf O O Hf O O Hf O O Hf O O Hf O O Hf O Al Os Al Al Os Al Al Os Al Al Os Al Al Os Al Al Os Al Al Os Al Al Os Al Al Os Al Al Os Al Al Os Al Al Os Al Al Os Al Al Os Al Al Os Al Al Os Al Al Os Al Al Os Al Al Os Al Al Os Al Al Os Al Al Os Al Al Os Al Al Os Al Al Os Al Al Os Al Al Os Al Al Os Al Al Os Al Al Os Al Al Os Al Al Os Al", "substrate_atoms": 105, "positions_from_the_learned_potential_A": [[-7.12, 2.06, 6.77], [-7.13, -0.01, 7.56], [-5.34, 1.03, 8.3], [-7.12, -0.0, 9.7], [-5.35, 1.03, 10.44], [-7.12, 2.06, 11.17], [-5.34, 1.03, 12.64], [-7.12, 2.06, 13.36], [-7.12, 0.0, 14.09], [-7.12, 2.06, 15.54], [-7.12, 0.0, 16.27], [-5.34, 1.03, 17.0], [-7.12, 0.0, 18.45], [-5.34, 1.03, 19.18], [-7.12, 2.06, 19.91], [-5.51, 1.0, 21.51], [-7.12, 2.22, 22.11], [-5.88, -0.73, 23.91], [-7.42, 1.55, 24.04], [-7.16, -0.1, 25.3], [-5.6, 1.75, 26.25], [-3.56, 2.06, 6.77], [-3.57, -0.01, 7.56], [-1.78, 1.03, 8.3], [-3.56, -0.0, 9.7], [-1.79, 1.03, 10.44], [-3.56, 2.06, 11.17], [-1.78, 1.03, 12.64], [-3.56, 2.06, 13.36], [-3.56, 0.0, 14.09], [-3.56, 2.06, 15.54], [-3.56, 0.0, 16.27], [-1.78, 1.03, 17.0], [-3.56, 0.0, 18.45], [-1.78, 1.03, 19.18], [-3.56, 2.06, 19.91], [-1.77, 1.02, 21.32], [-3.63, 1.96, 22.03], [-3.51, 0.03, 22.74], [-3.42, 2.01, 25.04], [-3.63, 0.36, 26.31], [-1.37, 0.63, 26.21], [-5.34, -1.03, 6.77], [-5.35, 3.08, 7.56], [-3.56, 4.11, 8.3], [-5.34, 3.08, 9.7], [-3.57, 4.11, 10.44], [-5.34, -1.03, 11.17], [-3.56, 4.11, 12.64], [-5.34, -1.03, 13.36], [-5.34, 3.09, 14.09], [-5.34, -1.03, 15.54], [-5.34, 3.09, 16.27], [-3.56, 4.11, 17.0], [-5.34, 3.09, 18.45], [-3.56, 4.11, 19.18], [-5.34, -1.03, 19.91], [-3.54, 4.07, 21.36], [-5.18, -1.05, 22.07], [-5.17, 3.06, 23.1], [-5.46, -0.76, 26.38], [-5.11, 3.51, 25.22], [-3.32, 4.49, 25.68], [-8.9, -1.03, 6.77], [-0.0, 6.16, 7.56], [-7.12, -2.06, 8.3], [-8.91, 3.08, 9.7], [-7.13, -2.06, 10.44], [-0.0, 2.06, 11.17], [-7.12, -2.06, 12.64], [0.0, 2.06, 13.36], [-0.0, 0.0, 14.09], [0.0, 2.06, 15.54], [-0.0, 0.0, 16.27], [-7.12, -2.06, 17.0], [-0.0, 0.0, 18.45], [-7.12, -2.06, 19.18], [0.0, 2.06, 19.91], [-7.07, -1.91, 21.53], [-0.16, 2.04, 22.05], [-8.89, -2.98, 22.76], [-8.87, -0.94, 24.25], [-8.83, 3.02, 24.86], [-7.15, -2.3, 25.54], [-1.78, 5.14, 6.77], [-1.78, 3.08, 7.56], [-8.9, 1.03, 8.3], [-1.78, 3.08, 9.7], [-0.01, 4.11, 10.44], [-1.78, 5.14, 11.17], [-0.0, 4.11, 12.64], [-1.78, 5.14, 13.36], [-1.78, 3.09, 14.09], [-1.78, 5.14, 15.54], [-1.78, 3.09, 16.27], [-0.0, 4.11, 17.0], [-1.78, 3.09, 18.45], [0.0, 4.11, 19.18], [-1.78, 5.14, 19.91], [-8.77, 0.96, 21.56], [-1.82, 5.17, 22.09], [-1.97, 2.92, 22.87], [-1.49, 4.99, 24.07], [-1.77, 3.22, 24.93], [-0.15, 4.04, 26.04], [-2.81, -0.86, 50.83], [-0.08, 5.31, 49.83], [-1.9, 3.77, 48.89], [-8.35, 0.69, 47.97], [-1.25, 5.31, 46.88], [-3.07, 3.77, 45.91], [-0.6, 3.78, 44.94], [-2.4, 5.3, 43.93], [-8.66, 2.19, 42.93], [-1.73, 3.78, 41.97], [-3.53, -0.87, 40.97], [-0.87, 5.28, 39.97], [-2.85, 3.78, 39.01], [-0.2, 3.76, 38.01], [-2.0, 5.28, 37.0], [-8.43, 2.24, 36.04], [-1.32, 3.76, 35.04], [-3.12, -0.89, 34.04], [-0.65, 5.28, 33.07], [-2.45, 3.74, 32.07], [-8.78, 0.65, 31.04], [-1.83, 5.23, 29.9], [-3.84, 3.7, 29.15], [-0.24, 3.82, 27.81], [-2.81, 2.23, 50.83], [-0.08, 2.23, 49.83], [-1.9, 0.69, 48.89], [-8.35, -2.4, 47.97], [-1.25, 2.23, 46.88], [-3.07, 0.68, 45.91], [-0.6, 0.69, 44.94], [-2.4, 2.21, 43.93], [-8.66, -0.89, 42.93], [-1.73, 0.69, 41.97], [-3.53, 2.21, 40.97], [-0.87, 2.19, 39.97], [-2.85, 0.69, 39.01], [-0.2, 0.67, 38.01], [-2.0, 2.19, 37.0], [-8.43, -0.85, 36.04], [-1.32, 0.67, 35.04], [-3.12, 2.19, 34.04], [-0.66, 2.21, 33.08], [-2.46, 0.66, 32.08], [-8.8, -2.4, 31.08], [-1.83, 2.24, 29.9], [-3.68, 0.64, 29.04], [-0.83, 0.69, 27.97], [-7.26, -2.4, 50.83], [-4.54, 3.77, 49.83], [-6.35, 2.23, 48.89], [-3.89, 2.23, 47.97], [-5.71, 3.77, 46.88], [-7.53, 2.23, 45.91], [-5.05, 2.24, 44.94], [-6.86, 3.76, 43.93], [-4.2, 3.73, 42.93], [-6.18, 2.24, 41.97], [-7.98, -2.41, 40.97], [-5.33, 3.73, 39.97], [-7.3, 2.24, 39.01], [-4.65, 2.21, 38.01], [-6.45, 3.73, 37.0], [-3.97, 3.78, 36.04], [-5.78, 2.21, 35.04], [-7.58, -2.44, 34.04], [-5.1, 3.74, 33.06], [-6.93, 2.2, 32.13], [-4.24, 2.18, 31.04], [-6.25, 3.71, 30.15], [-8.11, 2.26, 29.27], [-5.55, 2.13, 28.04], [-7.26, 0.68, 50.83], [-4.54, 0.68, 49.83], [-6.35, -0.86, 48.89], [-3.89, -0.86, 47.97], [-5.71, 0.68, 46.88], [-7.53, -0.86, 45.91], [-5.05, -0.85, 44.94], [-6.86, 0.67, 43.93], [-4.2, 0.65, 42.93], [-6.18, -0.85, 41.97], [-7.98, 0.67, 40.97], [-5.33, 0.65, 39.97], [-7.3, -0.85, 39.01], [-4.65, -0.87, 38.01], [-6.45, 0.65, 37.0], [-3.97, 0.69, 36.04], [-5.78, -0.87, 35.04], [-7.58, 0.65, 34.04], [-5.1, 0.66, 33.06], [-6.93, -0.88, 32.11], [-4.25, -0.88, 31.02], [-6.29, 0.67, 30.12], [-8.08, -0.9, 29.2], [-5.59, -0.96, 28.17]], "relaxed_positions_A": [[-7.12, 2.06, 6.77], [-7.13, -0.01, 7.56], [-5.34, 1.03, 8.3], [-7.12, -0.0, 9.7], [-5.35, 1.03, 10.44], [-7.12, 2.06, 11.17], [-5.34, 1.03, 12.64], [-7.12, 2.06, 13.36], [-7.12, 0.0, 14.09], [-7.12, 2.06, 15.54], [-7.12, 0.0, 16.27], [-5.34, 1.03, 17.0], [-7.12, 0.0, 18.45], [-5.34, 1.03, 19.18], [-7.12, 2.06, 19.91], [-5.51, 1.0, 21.46], [-7.11, 2.23, 22.15], [-5.9, -0.65, 23.85], [-7.44, 1.53, 23.99], [-7.16, -0.09, 25.31], [-5.67, 1.68, 26.14], [-3.56, 2.06, 6.77], [-3.57, -0.01, 7.56], [-1.78, 1.03, 8.3], [-3.56, -0.0, 9.7], [-1.79, 1.03, 10.44], [-3.56, 2.06, 11.17], [-1.78, 1.03, 12.64], [-3.56, 2.06, 13.36], [-3.56, 0.0, 14.09], [-3.56, 2.06, 15.54], [-3.56, 0.0, 16.27], [-1.78, 1.03, 17.0], [-3.56, 0.0, 18.45], [-1.78, 1.03, 19.18], [-3.56, 2.06, 19.91], [-1.77, 1.02, 21.31], [-3.65, 1.96, 22.14], [-3.5, 0.01, 22.72], [-3.5, 2.01, 24.77], [-3.67, 0.36, 26.2], [-1.45, 0.8, 26.03], [-5.34, -1.03, 6.77], [-5.35, 3.08, 7.56], [-3.56, 4.11, 8.3], [-5.34, 3.08, 9.7], [-3.57, 4.11, 10.44], [-5.34, -1.03, 11.17], [-3.56, 4.11, 12.64], [-5.34, -1.03, 13.36], [-5.34, 3.09, 14.09], [-5.34, -1.03, 15.54], [-5.34, 3.09, 16.27], [-3.56, 4.11, 17.0], [-5.34, 3.09, 18.45], [-3.56, 4.11, 19.18], [-5.34, -1.03, 19.91], [-3.55, 4.06, 21.33], [-5.19, -1.06, 22.08], [-5.24, 3.09, 23.03], [-5.45, -0.81, 26.28], [-5.11, 3.49, 25.24], [-3.28, 4.45, 25.63], [-8.9, -1.03, 6.77], [-0.0, 6.16, 7.56], [-7.12, -2.06, 8.3], [-8.91, 3.08, 9.7], [-7.13, -2.06, 10.44], [-0.0, 2.06, 11.17], [-7.12, -2.06, 12.64], [0.0, 2.06, 13.36], [0.0, 0.0, 14.09], [0.0, 2.06, 15.54], [0.0, 0.0, 16.27], [-7.12, -2.06, 17.0], [0.0, 0.0, 18.45], [-7.12, -2.06, 19.18], [0.0, 2.06, 19.91], [-7.08, -1.91, 21.46], [-0.16, 2.05, 22.09], [-8.89, -2.97, 22.76], [-8.86, -0.88, 24.19], [-8.85, 2.98, 24.89], [-7.15, -2.31, 25.4], [-1.78, 5.14, 6.77], [-1.78, 3.08, 7.56], [-8.9, 1.03, 8.3], [-1.78, 3.08, 9.7], [-0.01, 4.11, 10.44], [-1.78, 5.14, 11.17], [0.0, 4.11, 12.64], [-1.78, 5.14, 13.36], [-1.78, 3.09, 14.09], [-1.78, 5.14, 15.54], [-1.78, 3.09, 16.27], [0.0, 4.11, 17.0], [-1.78, 3.09, 18.45], [0.0, 4.11, 19.18], [-1.78, 5.14, 19.91], [-8.78, 0.97, 21.49], [-1.81, 5.15, 22.11], [-1.96, 2.94, 22.83], [-1.47, 4.95, 24.04], [-1.79, 3.16, 24.92], [-0.17, 4.1, 26.01], [-2.79, -0.83, 50.7], [-0.06, 5.34, 49.7], [-1.88, 3.8, 48.76], [-8.33, 0.71, 47.84], [-1.23, 5.34, 46.75], [-3.06, 3.79, 45.78], [-0.58, 3.8, 44.8], [-2.38, 5.32, 43.8], [-8.64, 2.22, 42.8], [-1.71, 3.8, 41.84], [-3.51, -0.85, 40.84], [-0.86, 5.3, 39.84], [-2.83, 3.8, 38.88], [-0.18, 3.78, 37.87], [-1.98, 5.3, 36.87], [-8.41, 2.26, 35.91], [-1.3, 3.78, 34.91], [-3.1, -0.87, 33.91], [-0.6, 5.29, 32.96], [-2.4, 3.77, 31.91], [-8.73, 0.69, 30.89], [-1.81, 5.27, 29.81], [-3.8, 3.69, 29.01], [-0.23, 3.85, 27.79], [-2.79, 2.25, 50.7], [-0.06, 2.25, 49.7], [-1.88, 0.71, 48.76], [-8.33, -2.37, 47.84], [-1.23, 2.25, 46.75], [-3.06, 0.71, 45.78], [-0.58, 0.72, 44.8], [-2.38, 2.24, 43.8], [-8.64, -0.87, 42.8], [-1.71, 0.72, 41.84], [-3.51, 2.24, 40.84], [-0.86, 2.22, 39.84], [-2.83, 0.72, 38.88], [-0.18, 0.7, 37.87], [-1.98, 2.22, 36.87], [-8.41, -0.82, 35.91], [-1.3, 0.7, 34.91], [-3.1, 2.22, 33.91], [-0.61, 2.25, 32.97], [-2.4, 0.68, 31.93], [-8.76, -2.37, 31.06], [-1.8, 2.26, 29.86], [-3.63, 0.67, 28.85], [-1.02, 0.79, 27.86], [-7.24, -2.38, 50.7], [-4.52, 3.79, 49.7], [-6.33, 2.25, 48.76], [-3.87, 2.25, 47.84], [-5.69, 3.8, 46.75], [-7.51, 2.25, 45.78], [-5.04, 2.26, 44.8], [-6.84, 3.78, 43.8], [-4.18, 3.76, 42.8], [-6.16, 2.26, 41.84], [-7.96, -2.39, 40.84], [-5.31, 3.76, 39.84], [-7.28, 2.26, 38.88], [-4.63, 2.24, 37.87], [-6.43, 3.76, 36.87], [-3.96, 3.8, 35.91], [-5.76, 2.24, 34.91], [-7.56, -2.41, 33.91], [-5.05, 3.77, 32.93], [-6.89, 2.22, 31.98], [-4.22, 2.18, 30.95], [-6.16, 3.74, 30.07], [-8.07, 2.44, 29.09], [-5.51, 2.13, 27.94], [-7.24, 0.71, 50.7], [-4.52, 0.71, 49.7], [-6.33, -0.83, 48.76], [-3.87, -0.83, 47.84], [-5.69, 0.71, 46.75], [-7.51, -0.83, 45.78], [-5.04, -0.82, 44.8], [-6.84, 0.7, 43.8], [-4.18, 0.67, 42.8], [-6.16, -0.82, 41.84], [-7.96, 0.7, 40.84], [-5.31, 0.67, 39.84], [-7.28, -0.82, 38.88], [-4.63, -0.85, 37.87], [-6.43, 0.67, 36.87], [-3.96, 0.72, 35.91], [-5.76, -0.85, 34.91], [-7.56, 0.67, 33.91], [-5.06, 0.68, 32.94], [-6.89, -0.85, 31.96], [-4.22, -0.84, 30.9], [-6.27, 0.7, 29.99], [-8.0, -0.96, 29.0], [-5.53, -0.95, 28.08]], "largest_force_eV_per_A": 0.049}, "notes_on_the_results": {"warnings": ["Alone, the slab of OsAl₂ has states deep in its gap, as a face that isn't fully reconstructed does. Its bare levels, the dipole and the work may therefore be far from a real surface's, and so may the line-up where the crystals hardly bond.", "In r²SCAN's narrower gaps the two crystals' bands overlap, so charge that passes between them may make the offsets too small.", "The joined cell has rearranged, moving an atom of O in HfO₂ by 2.0 Å, and another search could end elsewhere."]}, "run_times": ["structure search with the learned potential PET-MAD and D3 (201 atoms): 662 s on 16 vCPUs (AMD EPYC).", "r²SCAN+rVV10 potentials and edges of a bulk crystal in our DFT code, 2 runs (3 atoms): 3 to 7 s each on 16 vCPUs (AMD EPYC, Intel Xeon).", "HSE06 band edges of a bulk crystal in our DFT code, 2 runs (3 atoms): 5 to 8 s each on 16 vCPUs (AMD EPYC, Intel Xeon).", "r²SCAN+rVV10 relaxation of a slab in our DFT code, 3 runs (96 to 201 atoms): 58 to 3,013 s each on 16 vCPUs (AMD EPYC, Intel Xeon).", "r²SCAN+rVV10 single point of a slab in our DFT code, 3 runs (96 to 201 atoms): 52 to 1,327 s each on 16 vCPUs (AMD EPYC, Intel Xeon)."]}